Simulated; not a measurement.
{"film": "amorphous Sn–Zn oxide (Sn:Zn = 1:2)", "defect": "one H in an oxygen vacancy", "series": "Single H atoms in oxygen vacancies in amorphous Sn–Zn oxide (Sn:Zn = 1:2), from site to site", "method": "Plane-wave PAW DFT in our DFT code, at the one k-point (¼, ¼, ¼) and at the film's own fixed lattice. r²SCAN found the structures, with the middle of a smooth cutoff at 330 eV in the searches and then at 540 eV. HSE06, DD-PBE0 and HISS are single points at those structures, at 510 eV. DD-PBE0 has 1/ε∞ = 0.269 of exact exchange, by the film's calculated ε∞, and HISS is a double range-separated hybrid. An even number of electrons was relaxed without spin, and then tested for a lower magnetic state in r²SCAN, but in the hybrids only at saddles with a narrow gap. \"HSE06, relaxed\" is no single point, but has each structure converged again in HSE06. At each charge DFT relaxed starting structures about the site, and for a full shell that stayed there a learned potential proposed more. The lowest form at the site was taken, which needn't be the lowest in the cell. Where hops were searched, it then settled, step by step, into any lower minimum that it reaches with its electrons kept, either over less than 0.2 eV or, if that minimum is no hop away, by a way no higher than its lowest hop. Values are for the settled form unless they say otherwise. Only forms with the H on metal were searched, and a hydroxyl beside trapped electrons may lie lower, as one did by 1.1 eV in r²SCAN in a cell of amorphous SnO₂. Further electrons count as the defect's if a metal within 4.2 Å of the H has a good share of them, so their trap may be a new bond beside it. Some starts at −1 moved metals, an O or the H by 1 to 3 Å to make room for one, and how fast such a form arises is unknown. The learned potential followed up only the first round of those starts, and only where that gave a new or lower form. A hop moves an O or H by over 1.5 Å to another site, or changes what an H is bonded to. It keeps any trapped electrons at every minimum and saddle on its way, and in r²SCAN has a barrier back of at least 0.15 eV. Its barrier is r²SCAN's highest saddle over the start, with no zero-point energy or correction for images. Where it has several, those within 0.1 eV of that one were tested too, and some lower ones, as where its prefactor is large. Its rate adds the waiting time over any of them that lengthens the wait by a quarter or more in some method. An untested one may still be the slowest. A rate is along that one way, and counts no time in any minimum but the start. A hop's end may fall further. A single hop may be undone, so these aren't the activation energies of diffusion. Climbing-image nudged elastic bands (NEBs) ran towards the likeliest neighbouring minima. A saddle was sought at each hump, and any that converged was relaxed down both sides, until saddles, or NEBs with no hump, joined the two ends, or a few rounds had run. The lowest hops found are given, with each sort of end in turn. Rates are from harmonic transition-state theory with quantum modes and no thermal expansion, times Skodje and Truhlar's tunnelling factor for a parabolic barrier. A prefactor is one saddle's rate divided by exp(−barrier/kT), so it includes the zero-point energy, which the barrier leaves out. Every method's rate has r²SCAN's prefactor, in which any other mode within 15 cm⁻¹ of zero counts as 15. The modes are the whole cell's, at the lower cutoff. Structures and charges are r²SCAN's. A metal counts as bonded to O and to H within 2.6 and 2.35 Å for Sn and 2.5 and 2.25 Å for Zn. A bond to O is broken or made if it passes that by 0.15 Å on both sides. Coordinates are in Å from the O, the vacant site, the H or the middle of two H.", "film's_making": "The film is modelled by 6 cubic and periodic cells of 154 atoms, with no surface and no hydrogen of their own. They're fully oxidised (Sn at +4, Zn at +2), so no cation dopes them, and they have no carriers. A learned potential cooled each from a melt, at 30 K/ps from 1,900 to 700 K, at no pressure. Its cations began mixed at random, and cells so small can't show whether they would separate. 1 more of this film's cells was dropped for beginning to crystallise. r²SCAN relaxed the cells to zero pressure, though a cube keeps a shear stress, mostly of 1 to 2 GPa, and aged them: it put a vacancy (neutral, and +2) or a proton at each O, or a hydride beside each metal atom, relaxed, undid that and relaxed again, and kept forms that were over 0.04 eV lower with no O–O or metal–metal bond. A wider search can still find lower ones. A sputtered or ALD film isn't made so, and its structure may differ.", "known_errors": "A random sample of defects was repeated, across some tens of amorphous oxides of In or Sn with various other cations. At the same structures, 55 r²SCAN barriers differed in VASP by 0.04 eV (root mean square; 5% of their mean). Against the RPA at the same structures, 227 barriers differed by 14% of their mean in r²SCAN, 8% in HSE06, 7% in DD-PBE0 and 18% in HISS (root mean squares). On average r²SCAN's were 7% lower, and HISS's 7% higher. The following tests are of the same methods in amorphous In–Ga–Zn oxides, and not in this film. At 34 sites r²SCAN's search was repeated with twice the effort and another seed. Of their 50 lowest barriers, 37 stayed within 0.05 eV. The rest moved by a median of 24%, and three several-fold, mostly as the defect began in another form. At the full cutoff and with opposite finite differences, 12 hops' r²SCAN prefactors moved by 0.08 of a decade (root mean square; 20%), but the harmonic approximation itself wasn't tested. Converged again in cells eight times as large, in r²SCAN at the lower cutoff, 61 barriers moved by 0.10 eV (root mean square; 12% of their mean), and most where the defect rearranges the film widely. Nine more had saddles whose filled level lay over r²SCAN's conduction edge or within 0.3 eV of it, and at least four of those ionised. Even with their electrons kept at the defect, the nine fell by 25% on average (17% in HSE06 at those structures), and two by over 75%.", "lab_check": "Nothing that this method gives for defects in this film has been checked against measurements. Against six measured amorphous oxides with Sn or Mg, HSE06's gaps were on average 31% too narrow, and HISS's and DD-PBE0's 12 and 15% off (root mean squares). What follows is of the same method in oxides of In, Ga and Zn alone. We found no measured barrier or rate that is known to be this defect's, so these values are unchecked. Models of films' anneals and transistors' drift that were built on like calculations have missed their tests against measurements.", "cell": {"atoms": "Sn22 Zn44 O88", "side_Å": 12.62, "film's_density_g/cm³": 5.98}, "site": "cell 5, site 130 (Sn2Zn), an O that was chosen at random, apart from its cell's others", "charges": [{"charge": "+1", "start": {"vacant_O_site_in_the_perfect_film": {"its_metals_(and_how_many_O_each_has)": "Sn at 1.99 Å (5 O), Sn at 2.03 Å (6 O), Zn at 2.03 Å (5 O)", "Bader_charge_e": -1.28, "electron's_potential_energy_over_the_mean_at_O_eV": -0.15}, "hydrogen_is": "H on metal", "hydrogen": [{"nearest_O_Å": 2.669, "its_metals": "Sn at 1.82 Å (4 O), Sn at 2.18 Å (5 O)", "Bader_charge_e": -0.44}]}, "search": "36 relaxations at neighbouring places, 21 NEBs and 26 saddles", "hops": [{"hop": "from H on metal to a hydroxyl", "saddles_on_the_way": 2, "H_moves_Å": [1.81], "film's_change": {"furthest_move": "Zn by 0.78 Å", "move_over_0.5_Å": "1 Zn", "bonds_broken": "1 Zn–O", "bonds_made": "2 Zn–O"}, "saddle": {"its_unstable_mode_moves_most": "H", "hydrogen": [{"nearest_O_Å": 1.506, "its_metals": "Sn at 1.97 Å (4 O)", "Bader_charge_e": 0.0}], "atoms_within_3.5_Å_of_the_moving_H_xyz": "H 0.00 0.00 0.00; O 1.31 -0.29 -0.69; Sn -1.81 -0.74 0.21; O -0.59 -2.37 -0.31; Zn 0.66 0.11 2.59; Zn 1.55 1.22 -1.84; O 1.72 -1.29 1.94; Sn -0.79 2.65 0.85; Sn 0.88 -2.11 -1.78; O 0.95 2.70 -0.74; O 0.75 2.15 2.03; Sn 3.02 -1.07 0.41; O -2.01 2.48 -0.75; O -0.15 -1.07 -3.13; O -2.82 -0.98 -1.53; O -3.36 0.49 0.79", "imaginary_wavenumber_cm⁻¹": 1176}, "end": {"hydrogen_is": "a hydroxyl", "hydrogen": [{"nearest_O_Å": 0.976, "next_O_Å": 2.53, "between_those_O_Å": 2.9, "nearest_O's_metals": "Zn at 2.02 Å (4 O), Sn at 2.23 Å (6 O), Sn at 2.24 Å (6 O)", "Bader_charge_e": 0.56}], "trapped_electrons": {"of_the_highest_filled_level": "Sn with 4 O has 19% (and gains 0.88 e), Sn with 5 O has 7% (and gains 0.30 e)", "closest_of_those_metals": "Sn–Sn at 3.27 Å, against 3.60 in the perfect film"}}, "end_over_the_start_eV": {"r²SCAN": -0.27, "HSE06": -0.35, "DD-PBE0": -0.33, "HISS": -0.15, "HSE06, relaxed": -0.35}, "barrier_eV": {"r²SCAN": 0.8, "HSE06": 0.84, "DD-PBE0": 0.87, "HISS": 1.09, "HSE06, relaxed": 0.84}, "barrier's_range_across_methods": {"eV": 0.29, "percent_of_their_mean": 33}, "zero-point_change_eV": -0.08, "rates": {"100 °C": {"prefactor_THz": 350.0, "log10_of_the_rate_per_second": {"r²SCAN": 3.7, "HSE06": 3.2, "DD-PBE0": 2.8, "HISS": -0.2, "HSE06, relaxed": 3.2}, "range_in_decades": 3.9, "H's_rate_over_D's": 3.1}, "250 °C": {"prefactor_THz": 130.0, "log10_of_the_rate_per_second": {"r²SCAN": 6.4, "HSE06": 6.0, "DD-PBE0": 5.7, "HISS": 3.6, "HSE06, relaxed": 6.0}, "range_in_decades": 2.8, "H's_rate_over_D's": 2.0}, "400 °C": {"prefactor_THz": 88.0, "log10_of_the_rate_per_second": {"r²SCAN": 7.9, "HSE06": 7.7, "DD-PBE0": 7.4, "HISS": 5.8, "HSE06, relaxed": 7.7}, "range_in_decades": 2.2, "H's_rate_over_D's": 1.7}}}, {"hop": "from H on metal to a hydroxyl", "saddles_on_the_way": 1, "H_moves_Å": [2.76], "film's_change": {"furthest_move": "Zn by 0.76 Å", "move_over_0.5_Å": "1 Zn", "bonds_broken": "1 Zn–O"}, "saddle": {"its_unstable_mode_moves_most": "H", "hydrogen": [{"nearest_O_Å": 1.455, "its_metals": "Sn at 1.93 Å (4 O), Zn at 2.09 Å (4 O)", "Bader_charge_e": -0.03}], "atoms_within_3.5_Å_of_the_moving_H_xyz": "H 0.00 0.00 0.00; O 0.12 -0.28 1.42; Sn -0.81 -0.76 -1.58; Zn 1.99 0.14 0.61; O -1.87 -1.97 -0.27; O -2.45 0.44 -1.18; Zn -0.89 -2.16 1.55; Sn 0.22 2.61 -1.01; O 1.81 2.17 0.11; O -1.20 2.70 0.39; Zn -1.86 1.52 1.83; O 2.76 -1.46 -0.05; O 0.55 -2.24 -2.14; Zn 1.52 -3.02 -0.63; Sn 0.67 0.10 3.42", "imaginary_wavenumber_cm⁻¹": 1171}, "end": {"hydrogen_is": "a hydroxyl", "hydrogen": [{"nearest_O_Å": 0.968, "next_O_Å": 2.56, "between_those_O_Å": 2.84, "nearest_O's_metals": "Zn at 2.13 Å (4 O), Sn at 2.17 Å (5 O), Zn at 2.27 Å (4 O)", "Bader_charge_e": 0.55}], "trapped_electrons": {"of_the_highest_filled_level": "Sn with 4 O has 16% (and gains 0.77 e), Sn with 4 O has 9% (and gains 0.44 e)", "closest_of_those_metals": "Sn–Sn at 3.14 Å, against 3.60 in the perfect film"}}, "end_over_the_start_eV": {"r²SCAN": -0.34, "HSE06": -0.36, "DD-PBE0": -0.35, "HISS": -0.26, "HSE06, relaxed": -0.36}, "barrier_eV": {"r²SCAN": 1.1, "HSE06": 1.15, "DD-PBE0": 1.18, "HISS": 1.34, "HSE06, relaxed": 1.15}, "barrier's_range_across_methods": {"eV": 0.24, "percent_of_their_mean": 20}, "zero-point_change_eV": -0.07, "rates": {"100 °C": {"prefactor_THz": 390.0, "log10_of_the_rate_per_second": {"r²SCAN": -0.3, "HSE06": -1.0, "DD-PBE0": -1.4, "HISS": -3.5, "HSE06, relaxed": -0.9}, "range_in_decades": 3.2, "H's_rate_over_D's": 3.1}, "250 °C": {"prefactor_THz": 160.0, "log10_of_the_rate_per_second": {"r²SCAN": 3.6, "HSE06": 3.1, "DD-PBE0": 2.8, "HISS": 1.3, "HSE06, relaxed": 3.1}, "range_in_decades": 2.3, "H's_rate_over_D's": 2.0}, "400 °C": {"prefactor_THz": 110.0, "log10_of_the_rate_per_second": {"r²SCAN": 5.8, "HSE06": 5.4, "DD-PBE0": 5.2, "HISS": 4.0, "HSE06, relaxed": 5.5}, "range_in_decades": 1.8, "H's_rate_over_D's": 1.7}}}, {"hop": "H moves among the metals", "saddles_on_the_way": 1, "H_moves_Å": [3.1], "film's_change": {"furthest_move": "Sn by 0.61 Å", "move_over_0.5_Å": "1 Sn"}, "saddle": {"its_unstable_mode_moves_most": "H", "hydrogen": [{"nearest_O_Å": 2.587, "its_metals": "Zn at 1.71 Å (3 O)", "Bader_charge_e": -0.42}], "atoms_within_3.5_Å_of_the_moving_H_xyz": "H 0.00 0.00 0.00; Zn 1.63 0.45 -0.25; Zn -1.20 -1.20 -1.68; O -1.32 2.00 0.98; O 0.52 -1.99 -1.61; O 2.35 -1.02 0.75; Sn -1.41 -1.72 1.57; O 1.61 2.10 0.95; Zn 0.02 1.70 -2.36; O -2.34 -1.84 -0.17; O -1.09 0.30 -2.84; O 0.21 -2.80 1.39; Sn 1.70 -2.73 -0.19; Sn -0.02 2.19 2.50; O -2.50 -0.22 2.30", "imaginary_wavenumber_cm⁻¹": 331}, "end": {"hydrogen_is": "H on metal", "hydrogen": [{"nearest_O_Å": 2.603, "its_metals": "Zn at 1.63 Å (3 O), Zn at 1.70 Å (3 O)", "Bader_charge_e": -0.41}]}, "end_over_the_start_eV": {"r²SCAN": 1.21, "HSE06": 1.29, "DD-PBE0": 1.3, "HISS": 1.4, "HSE06, relaxed": 1.28}, "barrier_eV": {"r²SCAN": 1.73, "HSE06": 1.89, "DD-PBE0": 1.92, "HISS": 2.1, "HSE06, relaxed": 1.88}, "barrier's_range_across_methods": {"eV": 0.37, "percent_of_their_mean": 19}, "zero-point_change_eV": -0.08, "rates": {"100 °C": {"prefactor_THz": 130.0, "log10_of_the_rate_per_second": {"r²SCAN": -9.3, "HSE06": -11.4, "DD-PBE0": -11.8, "HISS": -14.2, "HSE06, relaxed": -11.2}, "range_in_decades": 5.0, "H's_rate_over_D's": 1.7}, "250 °C": {"prefactor_THz": 90.0, "log10_of_the_rate_per_second": {"r²SCAN": -2.7, "HSE06": -4.3, "DD-PBE0": -4.5, "HISS": -6.3, "HSE06, relaxed": -4.1}, "range_in_decades": 3.5, "H's_rate_over_D's": 1.5}, "400 °C": {"prefactor_THz": 76.0, "log10_of_the_rate_per_second": {"r²SCAN": 0.9, "HSE06": -0.3, "DD-PBE0": -0.5, "HISS": -1.8, "HSE06, relaxed": -0.2}, "range_in_decades": 2.7, "H's_rate_over_D's": 1.4}}}]}], "note_on_the_runs": "A run of rough relaxations has up to four, with the time of all and the steps of the longest.", "run_times": ["rough r²SCAN relaxations of a search, in our DFT code, 9 runs (154 atoms): 360 to 1,138 s each on 4 vCPUs (AMD EPYC, Intel Xeon).", "rough r²SCAN bands, with their saddles and descents, in our DFT code, 21 runs (154 atoms): 290 to 2,822 s each on 4 vCPUs (AMD EPYC, Intel Xeon).", "r²SCAN saddle search and single point, in our DFT code, 3 runs (154 atoms): 267 to 533 s each on 8 vCPUs (AMD EPYC, Intel Xeon).", "single points in HSE06, DD-PBE0, HISS, with the search for lower states, in our DFT code, 6 runs (154 atoms): 35 to 37 s each on one H100.", "HSE06 saddle search and single point, in our DFT code, 3 runs (154 atoms): 26 to 27 s each on one H100.", "r²SCAN relaxation and single point, in our DFT code, 3 runs (154 atoms): 208 to 236 s each on 8 vCPUs (AMD EPYC).", "HSE06 relaxation and single point, in our DFT code, 3 runs (154 atoms): 20 to 21 s each on one H100.", "the whole cell's rough r²SCAN force constants, by finite differences, in our DFT code, 4 runs (154 atoms): 151 to 155 s each on one H100."]}